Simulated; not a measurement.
{"property": "nucleation of a metal on a surface: a small cluster, flat against heaped", "metal": "Ag", "atoms": 4, "substrate": "Al(111)", "series": ["Ag clusters on Al(111), by the number of atoms", "Clusters of 4 atoms on Al(111), by the metal", "Clusters of 4 Ag atoms, by the substrate"], "slab": "The slab was cut from the bulk crystal, and its lowest 32 atoms are held. Its cell has 64 atoms.", "method": "Plane-wave PAW DFT, with a dipole correction, a 3×3 k-mesh and 0.15 eV of Gaussian smearing, from which the energies are extrapolated to none. r²SCAN+rVV10 (cutoff 450 eV) chose the structures. RPBE (420 eV) and PBEsol (420 eV) relaxed those again wherever they give a value, with no wider search. Each of these has its own lattice constant. In the DFT code each final energy had a search for lower electronic states with collinear spins, which doesn't try every magnetic order. There is no spin–orbit, zero-point or thermal term, and no vibrations were calculated. The free atom is in each method's lowest state, which needn't be the real atom's.", "search": "The learned potentials PET-MAD-S v1.6.0 and PET-OMat-S v1.0.0 (with D3) relaxed 200 random, grown and altered starts, and any that split or came within 4.3 Å of its periodic image was dropped. r²SCAN+rVV10 at 450 eV on a 2×2 k-mesh shifted off Γ began to relax 17 of their low structures, and went on with 8, of which 4 had the full settings. A potential also chose some of the relaxations' steps, but every structure here ends on DFT's own forces (at most 0.06 eV/Å, or 0.08 in the other relaxed methods).", "definitions": "A cluster is heaped if an atom sits on top of others, or stands over 1.2 Å above one and clearly further from the slab, so an upright one counts. Any other is called flat, and can be tilted, puckered or even three-dimensional. Either may be a saddle. One under which a bond of the slab has parted counts apart, as reacted. Reactions, alloying and defects weren't searched for. But for their difference, the energies are of the lower of flat and heaped, and a positive binding is a gain.", "known_errors": "This method missed our own marks against measurements. In r²SCAN+rVV10, dimers' binding on metals had a median error of 47% (0.09 eV; always guessing the measured median gives 34%), too strong in 6 of 14, with the right sign in 10 of 11 changes over 0.1 eV. Lone atoms' binding, nearly all on metals, had a median error of 26% (0.53 eV; always guessing the measured median gives 15%), too strong in 21 of 26, with the right sign in 48 of 62 changes over 0.1 eV. Whether the flat cluster of six is the lower gave the observed wetting in 50 of 59 pairs, and wrongly said 'wets' in 9 and 'does not wet' in 0, while guessing that metals alone are wetted gets 50. No nitride, silica or passivated face was among these. A search of twice the effort from another seed, on 25 random pairs of this sort, ended over 0.1 eV lower for 8 of 129 structures and as much higher for 1 (by at most 1.2 eV, or 11% of that one's binding against free atoms). It found 6 forms that the first hadn't, and missed 3. With a denser mesh (and a metal one layer thicker) or a wider sheet, the binding per atom of 12 clusters of four against free atoms moved by at most 0.09 eV (2%). Heaped less flat moved by at most 0.11 eV (10% of its mean size), but for one case whose new search missed the lowest heap, by 2.0 eV.", "energies_eV": {"heaped less flat, for the whole cluster (positive if flat is lower)": {"r²SCAN+rVV10": 0.56, "RPBE": 0.38, "PBEsol": 0.65}, "binding per atom, against lone adatoms": {"r²SCAN+rVV10": 0.31, "RPBE": 0.16, "PBEsol": 0.29}, "binding of the last atom, against a lone adatom": {"r²SCAN+rVV10": 0.43, "RPBE": 0.2, "PBEsol": 0.39}, "energy per atom over the bulk metal": {"r²SCAN+rVV10": 0.47, "RPBE": 0.1, "PBEsol": 0.29}, "binding per atom, against free atoms": {"r²SCAN+rVV10": 2.7, "RPBE": 1.92, "PBEsol": 2.79}, "binding against two clusters, of 2 and 2 atoms": {"r²SCAN+rVV10": 0.6, "RPBE": 0.28, "PBEsol": 0.55}}, "agreement_on_the_sign": {"heaped less flat, for the whole cluster (positive if flat is lower)": "all 3 methods agree", "binding per atom, against lone adatoms": "all 3 methods agree"}, "structures_in_r²SCAN+rVV10": {"surface_cell_ang": [[11.28, 0.0], [5.64, 9.77]], "flat": {"shape": "planar", "raised_atoms": 0, "distances_between_neighbours_ang": [2.82, 2.82, 2.82, 2.82, 2.82], "each_atom's_nearest_in_the_slab_ang": ["Al 2.63, Al 2.66, Al 2.71", "Al 2.62, Al 2.64, Al 2.64", "Al 2.62, Al 2.62, Al 2.67", "Al 2.63, Al 2.66, Al 2.71"], "heights_over_the_clean_slab's_highest_atom_but_H_ang": [2.04, 2.02, 2.01, 2.04], "largest_move_of_a_slab_atom_but_H_ang": 0.12, "atoms'_Hirshfeld_moments_muB": [0.0, 0.0, 0.0, 0.0], "moment_of_the_cell_muB": 0.0, "work_function_eV": 4.05, "binding_within_the_cluster_lifted_off_and_frozen_eV": 4.8, "binding_of_that_frozen_cluster_to_the_slab_eV": 6.01, "distance_to_its_periodic_image_ang": 7.5, "atoms_from_its_middle_ang": ["Ag -0.70 -1.22 0.01", "Ag 2.11 -1.22 -0.01", "Ag -2.11 1.22 -0.02", "Ag 0.70 1.22 0.01"], "nearest_slab_atoms_ang": ["Al -3.59 0.39 -2.01", "Al -2.13 2.92 -2.01", "Al 3.60 -2.08 -1.99", "Al -2.18 -2.09 -1.99", "Al 0.72 2.93 -1.99", "Al 2.21 0.46 -2.05", "Al 0.71 -2.14 -2.05", "Al -0.71 0.41 -2.15"]}, "heaped": {"shape": "three-dimensional", "raised_atoms": 1, "distances_between_neighbours_ang": [2.73, 2.73, 2.73, 2.86, 2.86, 2.86], "each_atom's_nearest_in_the_slab_ang": ["Al 4.57", "Al 2.59, Al 2.67, Al 2.67", "Al 2.59, Al 2.67, Al 2.67", "Al 2.59, Al 2.67, Al 2.67"], "heights_over_the_clean_slab's_highest_atom_but_H_ang": [4.21, 2.04, 2.04, 2.04], "largest_move_of_a_slab_atom_but_H_ang": 0.11, "atoms'_Hirshfeld_moments_muB": [0.0, 0.0, 0.0, 0.0], "moment_of_the_cell_muB": 0.0, "work_function_eV": 3.86, "binding_within_the_cluster_lifted_off_and_frozen_eV": 4.14, "binding_of_that_frozen_cluster_to_the_slab_eV": 6.12, "distance_to_its_periodic_image_ang": 8.4, "atoms_from_its_middle_ang": ["Ag 0.00 0.00 1.63", "Ag 0.00 1.65 -0.54", "Ag 1.43 -0.83 -0.54", "Ag -1.43 -0.83 -0.54"], "nearest_slab_atoms_ang": ["Al -2.89 -1.67 -2.52", "Al 2.89 -1.67 -2.52", "Al 0.00 3.34 -2.52", "Al 1.50 0.87 -2.60", "Al 0.00 -1.73 -2.60", "Al -1.50 0.86 -2.60"]}}, "lone_adatom": {"binding_against_the_free_atom_eV": {"r²SCAN+rVV10": 2.39, "RPBE": 1.76, "PBEsol": 2.5}, "in_r²SCAN+rVV10": {"each_atom's_nearest_in_the_slab_ang": ["Al 2.58, Al 2.58, Al 2.58"], "heights_over_the_clean_slab's_highest_atom_but_H_ang": [1.95], "largest_move_of_a_slab_atom_but_H_ang": 0.09, "atoms'_Hirshfeld_moments_muB": [0.0], "moment_of_the_cell_muB": 0.0, "work_function_eV": 4.0}}, "free_atom's_unpaired_electrons": {"r²SCAN+rVV10": 1.0, "RPBE": 1.0, "PBEsol": 1.0}, "bulk_metal_cohesive_energy_eV": {"r²SCAN+rVV10": 3.17, "RPBE": 2.02, "PBEsol": 3.09}, "clean_slab_in_r²SCAN+rVV10": {"work_function_eV": 4.14}, "other_runs": "Those of the lone adatom, the clean slab and the other references are in this pair's record of two atoms, and each smaller cluster's in its own.", "run_times": ["search for a cluster's structures on the learned potential PET-MAD-S v1.6.0 (68 atoms): 267 s on 8 vCPUs (Intel Xeon).", "search for a cluster's structures on the learned potential PET-OMat-S v1.0.0 (68 atoms): 137 s on 8 vCPUs (Intel Xeon).", "r²SCAN+rVV10 points of a first look at a cluster (first steps chosen on PET-MAD-S v1.6.0, corrected to them), in the DFT code, 10 runs (68 atoms): 56 to 107 s each on 8 vCPUs (AMD EPYC 9755).", "r²SCAN+rVV10 points of a first look at a cluster (first steps chosen on PET-OMat-S v1.0.0, corrected to them), in the DFT code, 7 runs (68 atoms): 54 to 80 s each on 8 vCPUs (AMD EPYC 9755, Intel Xeon).", "r²SCAN+rVV10 points that relax a cluster, with the search for lower states (first steps chosen on PET-MAD-S v1.6.0, corrected to them), in the DFT code, 2 runs (68 atoms): 241 to 266 s each on 16 vCPUs (Intel Xeon 6975P-C).", "r²SCAN+rVV10 points that relax a cluster, with the search for lower states (first steps chosen on PET-OMat-S v1.0.0, corrected to them), in the DFT code, 2 runs (68 atoms): 261 to 633 s each on 16 vCPUs (Intel Xeon).", "RPBE points that relax a cluster, with the search for lower states (first steps chosen on PET-MAD-S v1.6.0, corrected to them), in the DFT code (68 atoms): 109 s on 16 vCPUs (Intel Xeon 6975P-C).", "PBEsol points that relax a cluster, with the search for lower states (first steps chosen on PET-MAD-S v1.6.0, corrected to them), in the DFT code (68 atoms): 128 s on 16 vCPUs (Intel Xeon).", "r²SCAN+rVV10 single points of a cluster lifted off its slab, with the search for lower states, in the DFT code, 2 runs (4 atoms): 68 to 116 s each on 8 vCPUs (AMD EPYC 9755).", "RPBE points that relax a cluster, with the search for lower states (first steps chosen on PET-OMat-S v1.0.0, corrected to them), in the DFT code (68 atoms): 105 s on 16 vCPUs (Intel Xeon 6975P-C).", "PBEsol points that relax a cluster, with the search for lower states (first steps chosen on PET-OMat-S v1.0.0, corrected to them), in the DFT code (68 atoms): 115 s on 16 vCPUs (Intel Xeon)."]}